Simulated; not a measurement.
{"series": "Adsorption of the chlorosilanes on fluorinated bixbyite Y₂O₃(111), with 3.1 bridging F per nm², beyond DFT", "what_changes": "the number of Cl", "about": "These values are gathered from the members' own records, and the series may have further members that aren't given here. A pair of members is compared in the methods that have both. The methods disagree on it if two put it in opposite orders, each by more than any stated margin, and it's otherwise too close to tell if one is within that margin. Signs are counted likewise. A percentage is null where the mean size is within the margin. Agreement between methods doesn't show that they're right.", "quantities": [{"quantity": "adsorption energy, in eV", "methods_and_checks": ["Plane-wave PAW DFT, with one adsorbate in a periodic slab's cell. A learned potential proposed the poses, r²SCAN+rVV10 relaxed the best, and the other functionals took its lowest structure, which they relaxed again on metals and left as it was elsewhere, so another form may be lower in them. Each value is for the lowest structure found in which the adsorbate stays whole, counted from the clean slab and the free adsorbate, and is negative for binding. A member that reacted in every start, or in effect in its lowest structure, is missing. Reactions weren't searched for and no barrier was calculated, so a member with no remark on a lower product may be only metastable too. Members can also differ in their cell, as each one's coverage shows, and unlike surfaces in their slab's thickness and in how fully they're ended. The methods beyond DFT are single points on r²SCAN+rVV10's structures. The RPA takes the whole slab and PBEsol's orbitals, and rSE adds renormalised single excitations. A CCSD(T)-corrected value is RPA+rSE's on the slab, or failing that r²SCAN+rVV10's, plus CCSD(T)'s difference from it on a capped cluster."], "members": [{"member": "SiH4", "note": "0.5 per nm²; Si bonded to the surface's O at 1.80 Å; in r²SCAN+rVV10 its class is unchecked against measurements; in RPA+rSE its class is unchecked against measurements", "RPA+rSE": -0.58, "RPA": -0.43, "r²SCAN+rVV10": -0.67, "rev-vdW-DF2": -0.41, "RPBE-D3": -0.18, "HSE06-D3": -0.79, "ωB97M-V": -0.64}, {"member": "SiCl4", "note": "0.5 per nm²; Si bonded to the surface's O at 1.64 Å; the search also met a lower product of a reaction, at -3.27 eV in r²SCAN+rVV10; in r²SCAN+rVV10 its class is unchecked against measurements; in RPA+rSE its class is unchecked against measurements", "RPA+rSE": -1.63, "RPA": -1.41, "r²SCAN+rVV10": -1.72, "rev-vdW-DF2": -1.36, "RPBE-D3": -0.99, "HSE06-D3": -1.93, "ωB97M-V": -1.79}], "agreement": {"margin": 0.05, "all methods": {"on_each_member's_sign": {"agree": 2, "disagree": 0}, "on_each_pair's_order": {"agree": 1, "disagree": 0}}, "RPA against RPA+rSE": {"on_each_member's_sign": {"agree": 2, "disagree": 0}, "on_each_pair's_order": {"agree": 1, "disagree": 0}, "mean_difference": 0.185, "mean_absolute_difference_as_percent_of_the_mean_size": 16.7, "mean_absolute_difference_in_changes_between_members_as_percent_of_their_mean_size": 6.7}, "r²SCAN+rVV10 against RPA+rSE": {"on_each_member's_sign": {"agree": 2, "disagree": 0}, "on_each_pair's_order": {"agree": 1, "disagree": 0}, "mean_difference": -0.09, "mean_absolute_difference_as_percent_of_the_mean_size": 8.1, "mean_absolute_difference_in_changes_between_members_as_percent_of_their_mean_size": 0.0}, "rev-vdW-DF2 against RPA+rSE": {"on_each_member's_sign": {"agree": 2, "disagree": 0}, "on_each_pair's_order": {"agree": 1, "disagree": 0}, "mean_difference": 0.22, "mean_absolute_difference_as_percent_of_the_mean_size": 19.9, "mean_absolute_difference_in_changes_between_members_as_percent_of_their_mean_size": 9.5}, "RPBE-D3 against RPA+rSE": {"on_each_member's_sign": {"agree": 2, "disagree": 0}, "on_each_pair's_order": {"agree": 1, "disagree": 0}, "mean_difference": 0.52, "mean_absolute_difference_as_percent_of_the_mean_size": 47.1, "mean_absolute_difference_in_changes_between_members_as_percent_of_their_mean_size": 22.9}, "HSE06-D3 against RPA+rSE": {"on_each_member's_sign": {"agree": 2, "disagree": 0}, "on_each_pair's_order": {"agree": 1, "disagree": 0}, "mean_difference": -0.255, "mean_absolute_difference_as_percent_of_the_mean_size": 23.1, "mean_absolute_difference_in_changes_between_members_as_percent_of_their_mean_size": 8.6}, "ωB97M-V against RPA+rSE": {"on_each_member's_sign": {"agree": 2, "disagree": 0}, "on_each_pair's_order": {"agree": 1, "disagree": 0}, "mean_difference": -0.11, "mean_absolute_difference_as_percent_of_the_mean_size": 10.0, "mean_absolute_difference_in_changes_between_members_as_percent_of_their_mean_size": 9.5}}}]}